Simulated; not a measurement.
{"material": "I4₁/amd BaCu₂O₂(100) on C2/c BiO₂(100)", "family": "junctions of semiconductors and insulators", "design": {"substrate": "BiO2", "film": "BaCu2O2", "fit": 1}, "method": "One abrupt interface between two stoichiometric slabs in vacuum, at 0 K, with the film strained to the substrate. Indices are on the axes of each space group's standard setting. Each crystal was relaxed beforehand in r²SCAN+rVV10 in VASP. The learned potential PET-MAD ranked its faces and endings, and with D3 chose the arrangement, and but for magnetic metals and some other magnets set the film's thinning and inner displacements and each slab's far face, which DFT holds as they are. r²SCAN+rVV10 in our DFT code (PAW, 480 eV, dipole correction) relaxed up to 6 Å on each side of the interface, and the same atoms of each slab alone, for up to three pairs of endings. The values are those of the pair with the highest work of separation less the cost of its two cuts, which is the potential's less what the bare slabs gain in DFT. Band edges are those of the unstrained bulk crystals in HSE06, plus any spin–orbit shift from r²SCAN in VASP, lined up by the atoms' potentials in each slab's middle, and followed to the interface along any field there.", "check_against_measurements": {"summary": "The valence offsets were compared with published measurements on 103 pairs, whatever face was measured, and the conduction offsets on 40, many of them derived from measured gaps. They were 0.91 and 0.93 eV off (root mean square). Half of the valence offsets were within 0.38 eV, but 19 missed by over 1 eV, and the worst by 3.9 eV. Sorted afterwards, those with a face that is said to be made neutral by a partly filled plane, or with a warning of a field, did no better than predicting no change, and those with a gap of over 6 eV were about 1.2 eV off. The work and the dipole are unchecked. About a fifth of the library was added after this comparison: most of its magnets, ordered alloys and semimetals, every crystal of over 24 atoms, and those with Pr, Nd or a noble gas.", "properties": {"valence offset": {"bar": "missed, with a mean error in a change of 0.92 eV, against a bar of 0.35 and 1.76 for predicting no change", "least_change_taken_as_resolved": "0.95 eV"}, "conduction offset": {"bar": "missed, with a mean error in a change of 0.70 eV, against a bar of 0.35 and 1.42 for predicting no change", "least_change_taken_as_resolved": "0.95 eV"}}}, "known_limit": "Our DFT code often warns that a k-mesh, which is shifted off Γ, lacks the crystal's symmetry. For 107 bulk crystals with that warning, the HSE06 gaps were within 0.1 eV of VASP's. Its effect on the slabs is untested.", "warnings": ["Nothing tests how far the two crystals would react in time, or whether this interface could be grown. Other faces, endings or oxygen contents can give very different values."], "caution": "Some of these results are doubtful; see the notes after them.", "substrate": {"formula": "BiO2", "space_group": "C2/c", "lattice_lengths_A": [12.357, 5.165, 5.562], "face": "(100)", "cells_in_the_ending": 1, "outer_planes_before_relaxing": "Bi, O₂ at 1.1 Å, O₂ at 2.1 Å, Bi₂ at 2.9 Å (the cut goes through a plane of Bi₂, and leaves it partly filled, with Bi)", "on_the_relaxed_bare_face": "each element's outermost atom lies at a depth of 0.0 Å for Bi and 0.5 Å for O", "hse06_gap_eV": 2.31, "r2scan_rvv10_gap_without_spin_orbit_coupling_eV": 1.63, "spin_orbit_coupling_included": true, "bare_ionisation_energy_eV": 6.28, "bare_electron_affinity_eV": 3.97}, "film": {"formula": "BaCu2O2", "space_group": "I4_1/amd", "lattice_lengths_A": [5.693, 5.693, 10.027], "face": "(100)", "cells_in_the_ending": 1, "outer_planes_before_relaxing": "Cu, Ba₂Cu₂O₄ at 1.4 Å, Cu₂ at 2.8 Å (the cut goes through a plane of Cu₂, and leaves it partly filled, with Cu)", "on_the_relaxed_bare_face": "each element's outermost atom lies at a depth of 0.0 Å for Cu, 0.3 Å for Ba and 0.3 Å for O", "note": "The lattice lengths are the unstrained crystal's, and the bare levels the strained film's.", "hse06_gap_eV": 2.58, "r2scan_rvv10_gap_without_spin_orbit_coupling_eV": 1.58, "spin_orbit_coupling_included": true, "bare_ionisation_energy_eV": 4.34, "bare_electron_affinity_eV": 1.75}, "fit": "1 cell of BaCu₂O₂(100) on 2 of BiO₂(100), with [010] along [001], in 57.5 Å² and 166 atoms; the film is strained by +3.0% and −2.3% in the plane and −0.5% along its normal", "values": {"valence_offset_eV": 1.5, "conduction_offset_eV": 1.77, "work_of_separation_J_per_m2": 0.93, "shortest_distance_across_A": 1.88, "interface_dipole_eV": -0.45, "alignment": "staggered (type II), with the lower conduction edge in BiO₂ and the higher valence edge in BaCu₂O₂"}, "standard_errors": {"valence_offset_eV": 0.2, "conduction_offset_eV": 0.2, "interface_dipole_eV": 0.2}, "definitions": {"valence_offset_eV": "The film's valence edge less the substrate's.", "conduction_offset_eV": "The film's conduction edge less the substrate's.", "work_of_separation_J_per_m2": "The energy to part the interface into two relaxed slabs, with the film still strained.", "shortest_distance_across_A": "The shortest distance between an atom of the substrate and one of the film.", "interface_dipole_eV": "How far joining raises the film's levels against the substrate's, from where a common vacuum level puts them.", "standard_errors": "Rough allowances for tied endings, a field in a slab, charge in r²SCAN's bands or a semimetal's gap on the k-mesh. They aren't statistical, and leave out the method's own error."}, "search": ["the learned potential PET-MAD, with D3's dispersion, relaxed 32 placings, and has a work of separation of 1.17 J/m² for this one", "BiO₂ ends, before relaxing and in one cell of its face, in Bi, O₂ at 1.1 Å, O₂ at 2.1 Å, Bi₂ at 2.9 Å (the cut goes through a plane of Bi₂, and leaves it partly filled, with Bi)", "BaCu₂O₂ ends, before relaxing and in one cell of its face, in Cu, Ba₂Cu₂O₄ at 1.4 Å, Cu₂ at 2.8 Å (the cut goes through a plane of Cu₂, and leaves it partly filled, with Cu)"], "other_endings": [], "bonding": "shortest distance across 1.88 Å (Cu–O, the film's atom first); contacts within 1.17 times their covalent radii and 0.7 Å of both atoms' shortest: Cu–O 3.5 per nm² at 1.88–2.14 Å, O–Bi 1.7 per nm² at 2.40 Å, Ba–O 3.5 per nm² at 2.59–2.94 Å, Cu–Bi 3.5 per nm² at 2.87–3.03 Å", "structure": {"cell_A": [[0.0, 5.562, 0.0], [-10.33, 0.0, 0.0], [0.0, 0.0, 56.0]], "symbols": "Bi O O O O Bi Bi O O O O Bi Bi O O O O Bi Bi O O O O Bi Bi O O O O Bi Bi O O O O Bi Bi O O O O Bi Bi O O O O Bi Bi O O O O Bi Bi O O O O Bi Bi O O O O Bi Bi O O O O Bi Bi O O O O Bi Bi O O O O Bi Bi O O O O Bi Bi O O O O Bi Cu Ba Ba Cu Cu O O O O Cu Cu Ba Ba Cu Cu O O O O Cu Cu Ba Ba Cu Cu O O O O Cu Cu Ba Ba Cu Cu O O O O Cu Cu Ba Ba Cu Cu O O O O Cu Cu Ba Ba Cu Cu O O O O Cu Cu Ba Ba Cu Cu O O O O Cu", "substrate_atoms": 96, "positions_from_the_learned_potential_A": [[-1.47, 1.94, 6.88], [-0.53, 3.8, 7.35], [-4.76, 1.13, 7.41], [-2.16, 0.51, 8.49], [-2.81, 3.05, 8.38], [-1.23, 4.29, 9.2], [-3.93, 1.48, 9.25], [-0.32, 2.61, 10.14], [-4.78, 5.33, 10.1], [-2.14, 4.74, 11.01], [-3.04, 1.96, 11.07], [-3.8, 3.85, 12.15], [-1.36, 1.07, 12.15], [-3.02, 0.16, 13.24], [-2.14, 2.94, 13.24], [-4.83, 2.33, 14.22], [-0.33, 5.12, 14.22], [-3.87, 0.66, 15.08], [-1.29, 3.44, 15.08], [-2.92, 4.54, 15.94], [-2.25, 1.76, 15.94], [-4.73, 1.15, 16.91], [-0.44, 3.93, 16.91], [-1.22, 0.25, 18.01], [-3.95, 3.03, 18.01], [-0.44, 2.13, 19.1], [-4.73, 4.91, 19.1], [-2.25, 4.3, 20.08], [-2.92, 1.52, 20.08], [-1.29, 2.62, 20.94], [-3.87, 5.4, 20.94], [-0.33, 0.94, 21.8], [-4.83, 3.72, 21.8], [-2.14, 3.11, 22.77], [-3.02, 0.33, 22.77], [-3.8, 2.21, 23.86], [-1.36, 4.99, 23.86], [-3.04, 4.09, 25.02], [-2.13, 1.31, 24.99], [-4.77, 0.77, 26.07], [-0.44, 3.59, 26.02], [-3.92, 4.57, 26.84], [-1.29, 1.85, 26.8], [-3.01, 2.83, 27.64], [-2.37, 0.23, 27.72], [-4.66, 5.0, 28.82], [-0.49, 2.21, 28.73], [-3.69, 1.36, 29.23], [-6.63, 1.94, 6.88], [-5.7, 3.8, 7.35], [-9.93, 1.13, 7.41], [-7.32, 0.51, 8.49], [-7.97, 3.05, 8.38], [-6.4, 4.29, 9.2], [-9.1, 1.48, 9.25], [-5.49, 2.61, 10.14], [-9.95, 5.33, 10.1], [-7.3, 4.74, 11.01], [-8.21, 1.96, 11.07], [-8.97, 3.85, 12.15], [-6.53, 1.07, 12.15], [-8.19, 0.16, 13.24], [-7.31, 2.94, 13.24], [-10.0, 2.33, 14.22], [-5.5, 5.12, 14.22], [-9.04, 0.66, 15.08], [-6.46, 3.44, 15.08], [-8.08, 4.54, 15.94], [-7.41, 1.76, 15.94], [-9.89, 1.15, 16.91], [-5.6, 3.93, 16.91], [-6.38, 0.25, 18.01], [-9.11, 3.03, 18.01], [-5.6, 2.13, 19.1], [-9.89, 4.91, 19.1], [-7.41, 4.3, 20.08], [-8.08, 1.52, 20.08], [-6.46, 2.62, 20.94], [-9.04, 5.4, 20.94], [-5.5, 0.94, 21.8], [-10.0, 3.72, 21.8], [-7.31, 3.11, 22.77], [-8.19, 0.33, 22.77], [-8.97, 2.21, 23.86], [-6.53, 4.99, 23.86], [-8.22, 4.11, 24.97], [-7.28, 1.32, 25.0], [-9.96, 0.78, 26.06], [-5.61, 3.59, 26.05], [-9.08, 4.58, 26.79], [-6.43, 1.83, 26.83], [-8.19, 2.82, 27.57], [-7.51, 0.19, 27.69], [-9.85, 5.03, 28.7], [-5.63, 2.21, 28.81], [-8.95, 1.33, 29.13], [-5.1, 3.88, 49.12], [-6.98, 1.1, 48.8], [-9.74, 3.88, 48.78], [-3.14, 2.5, 48.8], [-3.14, 5.27, 48.8], [-6.97, 3.88, 48.77], [-9.48, 1.1, 48.59], [-4.3, 1.1, 48.64], [-1.97, 3.88, 48.65], [-0.35, 1.09, 47.25], [-6.21, 3.88, 47.02], [-1.91, 3.88, 45.93], [-4.46, 1.1, 45.93], [-8.33, 5.26, 45.97], [-8.33, 2.5, 45.97], [-1.7, 1.08, 45.97], [-4.69, 3.9, 45.9], [-9.55, 3.88, 45.95], [-7.12, 1.1, 45.97], [-5.82, 3.87, 44.49], [-0.65, 1.09, 44.48], [-7.1, 1.08, 43.07], [-9.69, 3.89, 43.07], [-3.23, 2.49, 43.07], [-3.24, 5.27, 43.07], [-6.98, 3.81, 43.07], [-9.82, 1.16, 43.07], [-4.43, 1.09, 43.07], [-2.04, 3.89, 43.07], [-0.65, 1.09, 41.66], [-5.82, 3.87, 41.65], [-1.94, 3.86, 40.24], [-4.53, 1.1, 40.24], [-8.4, 5.27, 40.24], [-8.4, 2.49, 40.24], [-1.82, 1.03, 40.24], [-4.65, 3.94, 40.24], [-9.59, 3.87, 40.24], [-7.21, 1.1, 40.24], [-5.82, 3.87, 38.82], [-0.65, 1.09, 38.82], [-7.1, 1.08, 37.41], [-9.69, 3.89, 37.41], [-3.23, 2.49, 37.41], [-3.24, 5.27, 37.41], [-6.98, 3.81, 37.41], [-9.82, 1.16, 37.41], [-4.43, 1.09, 37.41], [-2.04, 3.89, 37.41], [-0.54, 1.12, 35.9], [-5.86, 3.86, 35.95], [-1.85, 3.89, 34.49], [-4.48, 1.09, 34.62], [-8.46, 5.26, 34.6], [-8.45, 2.46, 34.6], [-1.65, 1.11, 34.45], [-4.69, 3.89, 34.56], [-9.6, 3.86, 34.73], [-7.24, 1.08, 34.62], [-5.69, 3.86, 32.99], [-0.43, 1.07, 33.06], [-7.14, 1.07, 31.89], [-0.05, 3.9, 30.92], [-3.53, 2.58, 31.83], [-3.53, 5.25, 31.81], [-6.79, 3.81, 31.54], [-9.76, 0.99, 31.56], [-4.61, 1.12, 32.01], [-2.32, 3.92, 31.9], [-5.7, 3.99, 30.05]], "relaxed_positions_A": [[-1.47, 1.94, 6.88], [-0.53, 3.8, 7.35], [-4.76, 1.13, 7.41], [-2.16, 0.51, 8.49], [-2.81, 3.05, 8.38], [-1.23, 4.29, 9.2], [-3.93, 1.48, 9.25], [-0.32, 2.61, 10.14], [-4.78, 5.33, 10.1], [-2.14, 4.74, 11.01], [-3.04, 1.96, 11.07], [-3.8, 3.85, 12.15], [-1.36, 1.07, 12.15], [-3.02, 0.16, 13.24], [-2.14, 2.94, 13.24], [-4.83, 2.33, 14.22], [-0.33, 5.12, 14.22], [-3.87, 0.66, 15.08], [-1.29, 3.44, 15.08], [-2.92, 4.54, 15.94], [-2.25, 1.76, 15.94], [-4.73, 1.15, 16.91], [-0.44, 3.93, 16.91], [-1.22, 0.25, 18.01], [-3.95, 3.03, 18.01], [-0.44, 2.13, 19.1], [-4.73, 4.91, 19.1], [-2.25, 4.3, 20.08], [-2.92, 1.52, 20.08], [-1.29, 2.62, 20.94], [-3.87, 5.4, 20.94], [-0.33, 0.94, 21.8], [-4.83, 3.72, 21.8], [-2.14, 3.11, 22.77], [-3.02, 0.33, 22.77], [-3.8, 2.21, 23.86], [-1.36, 4.99, 23.86], [-3.04, 4.09, 24.98], [-2.13, 1.31, 24.95], [-4.82, 0.72, 25.98], [-0.42, 3.52, 25.96], [-3.94, 4.55, 26.81], [-1.3, 1.82, 26.8], [-3.04, 2.79, 27.57], [-2.38, 0.2, 27.67], [-4.7, 5.0, 28.76], [-0.5, 2.18, 28.7], [-3.71, 1.35, 29.26], [-6.63, 1.94, 6.88], [-5.7, 3.8, 7.35], [-9.93, 1.13, 7.41], [-7.32, 0.51, 8.49], [-7.97, 3.05, 8.38], [-6.4, 4.29, 9.2], [-9.1, 1.48, 9.25], [-5.49, 2.61, 10.14], [-9.95, 5.33, 10.1], [-7.3, 4.74, 11.01], [-8.21, 1.96, 11.07], [-8.97, 3.85, 12.15], [-6.53, 1.07, 12.15], [-8.19, 0.16, 13.24], [-7.31, 2.94, 13.24], [-10.0, 2.33, 14.22], [-5.5, 5.12, 14.22], [-9.04, 0.66, 15.08], [-6.46, 3.44, 15.08], [-8.08, 4.54, 15.94], [-7.41, 1.76, 15.94], [-9.89, 1.15, 16.91], [-5.6, 3.93, 16.91], [-6.38, 0.25, 18.01], [-9.11, 3.03, 18.01], [-5.6, 2.13, 19.1], [-9.89, 4.91, 19.1], [-7.41, 4.3, 20.08], [-8.08, 1.52, 20.08], [-6.46, 2.62, 20.94], [-9.04, 5.4, 20.94], [-5.5, 0.94, 21.8], [-10.0, 3.72, 21.8], [-7.31, 3.11, 22.77], [-8.19, 0.33, 22.77], [-8.97, 2.21, 23.86], [-6.53, 4.99, 23.86], [-8.24, 4.11, 24.94], [-7.29, 1.32, 24.96], [-10.02, 0.7, 26.0], [-5.59, 3.53, 25.97], [-9.09, 4.54, 26.78], [-6.44, 1.81, 26.82], [-8.21, 2.79, 27.52], [-7.52, 0.15, 27.63], [-9.85, 4.98, 28.7], [-5.65, 2.22, 28.78], [-8.99, 1.29, 29.16], [-5.04, 3.88, 49.06], [-6.92, 1.1, 48.74], [-9.69, 3.88, 48.72], [-3.09, 2.5, 48.75], [-3.09, 5.27, 48.74], [-6.91, 3.88, 48.72], [-9.42, 1.11, 48.53], [-4.24, 1.1, 48.59], [-1.91, 3.88, 48.59], [-0.3, 1.1, 47.19], [-6.16, 3.89, 46.97], [-1.86, 3.88, 45.87], [-4.41, 1.11, 45.88], [-8.28, 5.27, 45.92], [-8.28, 2.5, 45.91], [-1.65, 1.08, 45.92], [-4.64, 3.9, 45.84], [-9.5, 3.88, 45.89], [-7.07, 1.1, 45.92], [-5.76, 3.88, 44.43], [-0.6, 1.1, 44.43], [-7.05, 1.08, 43.01], [-9.64, 3.89, 43.01], [-3.18, 2.49, 43.01], [-3.18, 5.27, 43.01], [-6.93, 3.81, 43.01], [-9.76, 1.17, 43.01], [-4.37, 1.1, 43.01], [-1.99, 3.89, 43.01], [-0.6, 1.1, 41.6], [-5.76, 3.88, 41.59], [-1.89, 3.86, 40.18], [-4.47, 1.11, 40.18], [-8.34, 5.27, 40.18], [-8.35, 2.49, 40.18], [-1.76, 1.03, 40.18], [-4.6, 3.95, 40.18], [-9.54, 3.88, 40.18], [-7.15, 1.11, 40.18], [-5.76, 3.88, 38.77], [-0.6, 1.1, 38.76], [-7.05, 1.08, 37.35], [-9.64, 3.89, 37.35], [-3.18, 2.49, 37.35], [-3.18, 5.27, 37.35], [-6.93, 3.81, 37.35], [-9.76, 1.17, 37.35], [-4.37, 1.1, 37.35], [-1.99, 3.89, 37.35], [-0.48, 1.13, 35.84], [-5.81, 3.86, 35.9], [-1.82, 3.9, 34.53], [-4.42, 1.09, 34.6], [-8.42, 5.28, 34.53], [-8.42, 2.47, 34.53], [-1.6, 1.11, 34.39], [-4.65, 3.88, 34.48], [-9.57, 3.88, 34.58], [-7.19, 1.09, 34.56], [-5.67, 3.87, 32.93], [-0.41, 1.09, 32.97], [-7.08, 1.09, 31.9], [0.03, 3.91, 31.01], [-3.46, 2.6, 31.82], [-3.46, 5.25, 31.78], [-6.79, 3.84, 31.48], [-9.73, 1.05, 31.44], [-4.54, 1.14, 31.8], [-2.25, 3.93, 31.91], [-5.73, 3.99, 29.98]], "largest_force_eV_per_A": 0.057}, "notes_on_the_results": {"warnings": ["BiO₂'s bare levels, and so the dipole, are those of its partly filled plane, and may be far from a real surface's. So may the line-up, where the crystals hardly bond.", "BaCu₂O₂'s bare levels, and so the dipole, are those of its partly filled plane, and may be far from a real surface's. So may the line-up, where the crystals hardly bond.", "In r²SCAN's narrower gaps the two crystals' bands overlap, so charge that passes between them may make the offsets too small.", "Alone, the slab of BaCu₂O₂ has rearranged, moving an atom of Cu by 1.3 Å. Its bare levels are that slab's, and the work is measured against it."]}, "run_times": ["structure search with the learned potential PET-MAD and D3 (166 atoms): 377 s on 16 vCPUs (AMD EPYC).", "r²SCAN+rVV10 potentials and edges of a bulk crystal in our DFT code, 2 runs (10 to 12 atoms): 6 to 20 s each on 16 vCPUs (AMD EPYC).", "HSE06 band edges of a bulk crystal in our DFT code, 2 runs (10 to 12 atoms): 7 to 13 s each on 16 vCPUs (AMD EPYC).", "r²SCAN+rVV10 relaxation of a slab in our DFT code, 3 runs (70 to 166 atoms): 75 to 1,616 s each on 16 vCPUs (AMD EPYC, Intel Xeon).", "r²SCAN+rVV10 single point of a slab in our DFT code, 3 runs (70 to 166 atoms): 46 to 214 s each on 16 vCPUs (Intel Xeon)."]}